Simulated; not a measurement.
{"series": "Adsorption of Mo(CO)6 on hydroxylated HfO₂", "what_changes": "its form and face", "about": "These values are gathered from the members' own records, and the series may have further members that aren't given here. A pair of members is compared in the methods that have both. The methods disagree on it if two put it in opposite orders, each by more than any stated margin, and it's otherwise too close to tell if one is within that margin. Signs are counted likewise. A percentage is null where the mean size is within the margin. Agreement between methods doesn't show that they're right.", "quantities": [{"quantity": "adsorption energy, in eV", "methods_and_checks": ["Plane-wave PAW DFT, with one adsorbate in a periodic slab's cell. A learned potential proposed the poses, r²SCAN+rVV10 relaxed the best, and the other functionals took its lowest structure, which they relaxed again on metals and left as it was elsewhere, so another form may be lower in them. Each value is for the lowest structure found in which the adsorbate stays whole, counted from the clean slab and the free adsorbate, and is negative for binding. A member that reacted in every start, or in effect in its lowest structure, is missing. Reactions weren't searched for and no barrier was calculated, so a member with no remark on a lower product may be only metastable too. Members can also differ in their cell, as each one's coverage shows, and unlike surfaces in their slab's thickness and in how fully they're ended."], "members": [{"member": "hydroxylated monoclinic HfO₂(-111), with 2.3 terminal OH and 2.3 bridging OH per nm²", "note": "0.8 per nm²; O bonded to the surface's Hf at 2.22 Å, hydrogen-bonded, with 1 O–H bond of the slab opened; its class is unchecked against measurements", "r²SCAN+rVV10": -1.2, "rev-vdW-DF2": -0.75, "RPBE-D3": -0.38, "HSE06-D3": -1.21, "ωB97M-V": -0.97}, {"member": "hydroxylated monoclinic HfO₂(001), with 7.6 bridging OH per nm²", "note": "0.9 per nm²; O partly bonded to the surface's Hf at 3.04 Å, hydrogen-bonded; its class is unchecked against measurements", "r²SCAN+rVV10": -0.74, "rev-vdW-DF2": -0.53, "RPBE-D3": -0.63, "HSE06-D3": -0.84, "ωB97M-V": -0.79}, {"member": "amorphous HfO₂ with 6.7 OH per nm²", "note": "0.8 per nm²; hydrogen-bonded, reaching below the outermost atoms; its class is unchecked against measurements", "r²SCAN+rVV10": -0.75, "rev-vdW-DF2": -0.57, "RPBE-D3": -0.73, "HSE06-D3": -0.98, "ωB97M-V": -0.81}], "agreement": {"margin": 0.05, "all methods": {"on_each_member's_sign": {"agree": 3, "disagree": 0}, "on_each_pair's_order": {"agree": 0, "disagree": 2, "too_close_to_tell": 1}}, "rev-vdW-DF2 against r²SCAN+rVV10": {"on_each_member's_sign": {"agree": 3, "disagree": 0}, "on_each_pair's_order": {"agree": 2, "disagree": 0, "too_close_to_tell": 1}, "mean_difference": 0.28, "mean_absolute_difference_as_percent_of_the_mean_size": 31.2, "mean_absolute_difference_in_changes_between_members_as_percent_of_their_mean_size": 58.7}, "RPBE-D3 against r²SCAN+rVV10": {"on_each_member's_sign": {"agree": 3, "disagree": 0}, "on_each_pair's_order": {"agree": 0, "disagree": 2, "too_close_to_tell": 1}, "mean_difference": 0.317, "mean_absolute_difference_as_percent_of_the_mean_size": 35.3, "mean_absolute_difference_in_changes_between_members_as_percent_of_their_mean_size": 173.9}, "HSE06-D3 against r²SCAN+rVV10": {"on_each_member's_sign": {"agree": 3, "disagree": 0}, "on_each_pair's_order": {"agree": 2, "disagree": 0, "too_close_to_tell": 1}, "mean_difference": -0.113, "mean_absolute_difference_as_percent_of_the_mean_size": 12.6, "mean_absolute_difference_in_changes_between_members_as_percent_of_their_mean_size": 47.8}, "ωB97M-V against r²SCAN+rVV10": {"on_each_member's_sign": {"agree": 3, "disagree": 0}, "on_each_pair's_order": {"agree": 2, "disagree": 0, "too_close_to_tell": 1}, "mean_difference": 0.04, "mean_absolute_difference_as_percent_of_the_mean_size": 12.6, "mean_absolute_difference_in_changes_between_members_as_percent_of_their_mean_size": 63.0}}}]}